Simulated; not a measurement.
{"material": "amorphous Ta₄₀Si₃₅Al₁₉Sr₆ oxide", "family": "silicate, aluminate and oxynitride glasses", "design": {"Al": 19, "Mg": 0, "Sr": 6, "La": 0, "Y": 0, "Sc": 0, "Ta": 40, "Ti": 0, "nitrogen": 0}, "nominal_atomic_percent": {"Ta": 13.14, "Si": 11.49, "Al": 6.24, "Sr": 1.97, "O": 67.16}, "method": "One small cell of this glass, which a learned potential quenched from the melt. r²SCAN in the DFT code relaxed the atoms without spin, in a cell whose volume the potential had set, and HSE06 was run on the result. A gap lies between a cell's highest filled and lowest empty levels at Γ, so tail and defect states count. The formation energy is from the elements' crystals and O₂ and N₂ molecules, with no correction. The quench is many orders of magnitude faster than any real melt's, and the glass has no hydrogen or pores, so a deposited film may be denser or lighter. This composition may crystallise or unmix when it is really melted.", "check_against_measurements": "None of these values has been checked against measurements.", "atoms_in_the_cell": {"Al": 5, "O": 55, "Si": 9, "Sr": 2, "Ta": 11}, "shows_crystalline_order": false, "formation_energy_ev_per_atom": -3.013, "r2scan_gap_ev": 3.991, "hse06_gap_ev": 5.141, "relaxation": {"converged": true, "steps": 11, "energy_change_ev": -0.305, "largest_force_left_ev_per_angstrom": 0.048}, "structure_from_the_learned_potential": {"cubic_cell_side_angstrom": 10.776, "positions_angstrom": {"Al": [[10.513, 1.229, 4.951], [4.553, 4.242, 8.463], [9.282, 9.681, 3.413], [0.321, 7.985, 1.568], [1.824, 6.376, 4.021]], "O": [[3.157, 4.177, 9.535], [8.169, 1.34, 0.71], [6.199, 9.0, 5.337], [4.276, 5.945, 0.6], [3.966, 1.094, 5.699], [2.111, 8.375, 1.307], [1.148, 8.591, 7.728], [1.784, 7.222, 5.507], [0.442, 6.906, 3.036], [5.16, 6.629, 5.118], [4.714, 8.397, 10.72], [10.156, 4.607, 7.667], [2.328, 9.847, 5.751], [1.726, 3.433, 1.122], [9.822, 4.509, 2.613], [1.57, 4.593, 3.983], [4.505, 3.282, 7.052], [6.189, 10.454, 0.8], [2.514, 0.76, 7.849], [9.716, 5.1, 10.219], [7.748, 4.193, 6.487], [6.159, 8.666, 8.122], [0.736, 3.241, 9.523], [10.559, 0.234, 10.537], [4.948, 3.102, 4.37], [9.777, 10.404, 8.286], [2.117, 10.05, 9.896], [6.542, 1.867, 6.051], [1.266, 1.464, 5.703], [7.382, 6.933, 6.352], [8.977, 6.862, 8.378], [3.691, 8.094, 7.106], [8.495, 8.125, 3.82], [5.131, 5.861, 8.04], [5.906, 4.081, 2.054], [9.449, 7.02, 1.415], [7.725, 8.476, 10.316], [6.105, 1.603, 2.481], [0.265, 1.9, 3.292], [7.375, 5.987, 3.374], [9.823, 10.421, 4.88], [3.205, 6.579, 2.991], [7.523, 3.247, 4.016], [5.732, 3.728, 9.714], [9.095, 2.67, 9.14], [7.925, 10.564, 2.842], [4.639, 10.775, 9.289], [5.389, 8.098, 2.604], [2.758, 1.673, 10.341], [7.357, 0.154, 9.098], [7.25, 5.926, 0.09], [9.715, 5.944, 5.128], [9.193, 2.093, 5.713], [10.56, 9.495, 2.248], [10.653, 8.105, 10.385]], "Si": [[3.114, 0.435, 9.294], [2.502, 0.616, 6.223], [6.113, 3.006, 3.248], [4.948, 2.369, 5.84], [7.803, 2.852, 5.573], [10.122, 3.97, 9.147], [2.225, 8.394, 6.483], [7.118, 0.578, 1.736], [2.145, 3.212, 10.275]], "Sr": [[7.839, 10.32, 6.596], [1.489, 0.226, 1.517]], "Ta": [[9.236, 6.289, 3.266], [5.437, 7.32, 6.938], [6.027, 9.491, 9.917], [5.775, 4.867, 0.381], [0.673, 3.63, 2.726], [8.831, 5.737, 6.771], [8.914, 0.922, 9.778], [8.829, 6.922, 10.29], [3.836, 7.57, 1.54], [0.399, 9.505, 9.218], [6.44, 7.619, 4.106]]}}, "structure_relaxed_by_dft": {"cubic_cell_side_angstrom": 10.776, "positions_angstrom": {"Al": [[10.553, 1.265, 4.962], [4.539, 4.23, 8.513], [9.334, 9.698, 3.447], [0.336, 8.001, 1.597], [1.785, 6.348, 4.029]], "O": [[3.069, 4.209, 9.475], [8.188, 1.348, 0.727], [6.28, 9.122, 5.262], [4.328, 5.919, 0.642], [4.05, 1.008, 5.784], [2.129, 8.362, 1.32], [1.13, 8.631, 7.71], [1.762, 7.177, 5.532], [0.439, 6.926, 3.042], [5.087, 6.757, 5.126], [4.736, 8.399, 10.729], [10.084, 4.615, 7.615], [2.366, 9.794, 5.717], [1.657, 3.434, 1.043], [9.784, 4.545, 2.531], [1.518, 4.563, 3.928], [4.547, 3.216, 7.13], [6.265, 10.399, 0.807], [2.447, 0.68, 7.835], [9.787, 5.134, 10.168], [7.698, 4.215, 6.461], [6.165, 8.672, 8.103], [0.688, 3.167, 9.426], [10.564, 0.241, 10.537], [4.999, 3.029, 4.445], [9.791, 10.464, 8.301], [2.126, 10.047, 9.923], [6.61, 1.836, 6.11], [1.371, 1.434, 5.604], [7.312, 6.91, 6.242], [8.905, 6.872, 8.33], [3.657, 8.042, 7.141], [8.545, 8.136, 3.841], [5.149, 5.829, 8.049], [5.917, 4.022, 2.128], [9.453, 7.086, 1.403], [7.692, 8.423, 10.275], [6.096, 1.539, 2.502], [0.212, 1.948, 3.27], [7.341, 6.046, 3.302], [9.864, 10.457, 4.904], [3.174, 6.558, 2.994], [7.574, 3.138, 4.036], [5.66, 3.77, 9.838], [9.012, 2.719, 9.12], [7.983, 10.582, 2.862], [4.626, 0.004, 9.287], [5.29, 8.176, 2.66], [2.753, 1.695, 10.282], [7.384, 0.173, 9.139], [7.331, 5.896, 0.107], [9.684, 5.936, 5.083], [9.263, 2.131, 5.788], [10.606, 9.525, 2.267], [10.631, 8.136, 10.335]], "Si": [[3.1, 0.425, 9.283], [2.547, 0.558, 6.207], [6.143, 2.932, 3.301], [5.007, 2.302, 5.919], [7.851, 2.835, 5.616], [10.099, 3.975, 9.092], [2.209, 8.367, 6.483], [7.157, 0.558, 1.755], [2.09, 3.206, 10.21]], "Sr": [[7.882, 10.28, 6.64], [1.465, 0.256, 1.521]], "Ta": [[9.168, 6.346, 3.214], [5.407, 7.316, 6.998], [6.011, 9.496, 9.918], [5.855, 4.882, 0.484], [0.607, 3.657, 2.651], [8.792, 5.753, 6.702], [8.922, 0.97, 9.79], [8.86, 6.949, 10.237], [3.837, 7.544, 1.57], [0.403, 9.552, 9.204], [6.398, 7.693, 4.153]]}}, "run_times": ["a learned potential's quench at 7 K/ps in LAMMPS, 4 melts to a run, 4 runs (402 atoms): 2,476 to 3,783 s each on 4 vCPUs (AMD EPYC).", "a learned potential's quench of 6 small cells in LAMMPS (82 atoms): 303 s on 4 vCPUs (AMD EPYC).", "r²SCAN relaxation, 6 runs (79 to 82 atoms): 48 to 111 s each on 16 vCPUs (Intel Xeon).", "r²SCAN single point, 6 runs (79 to 82 atoms): 7 to 14 s each on 16 vCPUs (Intel Xeon).", "HSE06 single point, 6 runs (79 to 82 atoms): 22 to 62 s each on 16 vCPUs (Intel Xeon)."]}